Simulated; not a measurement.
{"material": "P4/nmm AgLaOS(001) on P4/nmm NaMgAs(001)", "family": "junctions of semiconductors and insulators", "design": {"substrate": "NaMgAs", "film": "AgLaOS", "fit": 1}, "method": "One abrupt interface between two stoichiometric slabs in vacuum, at 0 K, with the film strained to the substrate. Indices are on the axes of each space group's standard setting. Each crystal was relaxed beforehand in r²SCAN+rVV10 in VASP. The learned potential PET-MAD ranked its faces and endings, and with D3 chose the arrangement, and but for magnetic metals and some other magnets set the film's thinning and inner displacements and each slab's far face, which DFT holds as they are. r²SCAN+rVV10 in our DFT code (PAW, 480 eV, dipole correction) relaxed up to 6 Å on each side of the interface, and the same atoms of each slab alone, for up to three pairs of endings. The values are those of the pair with the highest work of separation less the cost of its two cuts, which is the potential's less what the bare slabs gain in DFT. That pair's bare film is then compared, by its shape, with a table, made once beforehand, of the substrates that this library's calculations relaxed for the same cut of its face. Here the most like of them lies clearly above the lowest in a cell that tiles this one, of those with no more paired anions. So the film is also started from that lowest slab, strained to fit, and relaxed and run in the same way as the search's. It ends 0.25 J/m² lower, so the work of separation, the film's bare levels and the dipole are that film's. The field that carries the film's band edges to the interface in the joined cell is still fitted with the search's own film. Band edges are those of the unstrained bulk crystals in HSE06, plus any spin–orbit shift, lined up by the atoms' potentials in each slab's middle, and followed to the interface along any field there. The spin–orbit shifts of NaMgAs and AgLaOS are from r²SCAN in VASP.", "check_against_measurements": {"summary": "The valence offsets were compared with published measurements on 103 pairs, whatever face was measured, and the conduction offsets on 40, many of them derived from measured gaps. They were 0.91 and 0.93 eV off (root mean square). Half of the valence offsets were within 0.38 eV, but 19 missed by over 1 eV, and the worst by 3.9 eV. Sorted afterwards, those with a face that is said to be made neutral by a partly filled plane, or with a warning of a field, did no better than predicting no change, and those with a gap of over 6 eV were about 1.2 eV off. The work and the dipole are unchecked. About a fifth of the library was added after this comparison: most of its magnets, ordered alloys and semimetals, every crystal of over 24 atoms, and those with Pr, Nd or a noble gas.", "properties": {"valence offset": {"bar": "missed, with a mean error in a change of 0.92 eV, against a bar of 0.35 and 1.76 for predicting no change", "least_change_taken_as_resolved": "0.95 eV"}, "conduction offset": {"bar": "missed, with a mean error in a change of 0.70 eV, against a bar of 0.35 and 1.42 for predicting no change", "least_change_taken_as_resolved": "0.95 eV"}}}, "warnings": ["Nothing tests how far the two crystals would react in time, or whether this interface could be grown. Other faces, endings or oxygen contents can give very different values."], "caution": "Some of these results are doubtful; see the notes after them.", "substrate": {"formula": "NaMgAs", "space_group": "P4/nmm", "lattice_lengths_A": [4.365, 4.365, 7.084], "face": "(001)", "cells_in_the_ending": 1, "outer_planes_before_relaxing": "Na, As at 1.0 Å, Mg₂ at 2.6 Å", "on_the_relaxed_bare_face": "each element's outermost atom lies at a depth of 0.0 Å for Na, 0.9 Å for As and 2.5 Å for Mg", "hse06_gap_eV": 1.76, "r2scan_rvv10_gap_without_spin_orbit_coupling_eV": 1.73, "spin_orbit_coupling_included": true, "bare_ionisation_energy_eV": 3.2, "bare_electron_affinity_eV": 1.44}, "film": {"formula": "AgLaOS", "space_group": "P4/nmm", "lattice_lengths_A": [4.052, 4.052, 9.009], "face": "(001)", "cells_in_the_ending": 1, "outer_planes_before_relaxing": "Ag, S at 1.7 Å (the cut goes through a plane of Ag₂, and leaves it partly filled, with Ag)", "on_the_relaxed_bare_face": "each element's outermost atom lies at a depth of 0.0 Å for S, 1.3 Å for Ag, 4.4 Å for La and 5.8 Å for O", "note": "The lattice lengths are the unstrained crystal's, and the bare levels the strained film's.", "hse06_gap_eV": 2.39, "r2scan_rvv10_gap_without_spin_orbit_coupling_eV": 1.77, "spin_orbit_coupling_included": true, "bare_ionisation_energy_eV": 5.77, "bare_electron_affinity_eV": 3.38}, "fit": "5 cells of AgLaOS(001) on 4 of NaMgAs(001), with [2-10] along [100], in 76.2 Å² and 152 atoms; the film is strained by −3.6% and −3.6% in the plane and +4.3% along its normal", "values": {"valence_offset_eV": -0.18, "conduction_offset_eV": 0.45, "work_of_separation_J_per_m2": 1.18, "shortest_distance_across_A": 2.49, "interface_dipole_eV": 2.39, "alignment": "straddling (type I), with the lower conduction edge in NaMgAs and the higher valence edge in NaMgAs"}, "standard_errors": {}, "definitions": {"valence_offset_eV": "The film's valence edge less the substrate's.", "conduction_offset_eV": "The film's conduction edge less the substrate's.", "work_of_separation_J_per_m2": "The energy to part the interface into two relaxed slabs, with the film still strained.", "shortest_distance_across_A": "The shortest distance between an atom of the substrate and one of the film.", "interface_dipole_eV": "How far joining raises the film's levels against the substrate's, from where a common vacuum level puts them."}, "search": ["the learned potential PET-MAD, with D3's dispersion, relaxed 32 placings, and has a work of separation of 1.56 J/m² for this one, against its own bare slabs", "NaMgAs ends, before relaxing and in one cell of its face, in Na, As at 1.0 Å, Mg₂ at 2.6 Å", "AgLaOS ends, before relaxing and in one cell of its face, in Ag, S at 1.7 Å (the cut goes through a plane of Ag₂, and leaves it partly filled, with Ag)"], "other_endings": [], "bonding": "shortest distance across 2.49 Å (Ag–As, the film's atom first); contacts within 1.17 times their covalent radii and 0.7 Å of both atoms' shortest: Ag–As 6.6 per nm² at 2.49–2.61 Å, S–Na 9.2 per nm² at 2.76–3.06 Å, Ag–Na 17.1 per nm² at 2.77–3.28 Å", "structure": {"cell_A": [[8.731, 0.0, 0.0], [0.0, 8.731, 0.0], [0.0, 0.0, 51.84]], "symbols": "Na As Mg Mg As Na Na As Mg Mg As Na Na As Mg Mg As Na Na As Mg Mg As Na Na As Mg Mg As Na Na As Mg Mg As Na Na As Mg Mg As Na Na As Mg Mg As Na Na As Mg Mg As Na Na As Mg Mg As Na Na As Mg Mg As Na Na As Mg Mg As Na Ag S La O O La S Ag Ag S La O O La S Ag Ag S La O O La S Ag Ag S La O O La S Ag Ag S La O O La S Ag Ag S La O O La S Ag Ag S La O O La S Ag Ag S La O O La S Ag Ag S La O O La S Ag Ag S La O O La S Ag", "substrate_atoms": 72, "positions_from_the_learned_potential_A": [[8.72, 2.19, 6.64], [2.17, 0.0, 7.56], [8.72, 8.73, 9.12], [2.17, 2.18, 9.12], [8.72, 2.18, 10.65], [2.18, 0.0, 11.66], [0.0, 2.18, 13.57], [2.18, 0.0, 14.61], [0.0, 0.0, 16.16], [2.18, 2.18, 16.16], [0.0, 2.18, 17.7], [2.18, 0.0, 18.74], [0.0, 2.18, 20.65], [2.19, 0.01, 21.7], [0.01, 0.0, 23.26], [2.13, 2.19, 23.22], [8.71, 2.22, 24.71], [2.38, 7.34, 26.59], [8.72, 6.55, 6.64], [2.17, 4.37, 7.56], [8.72, 4.36, 9.12], [2.17, 6.55, 9.12], [8.72, 6.55, 10.65], [2.18, 4.37, 11.66], [0.0, 6.55, 13.57], [2.18, 4.37, 14.61], [0.0, 4.37, 16.16], [2.18, 6.55, 16.16], [0.0, 6.55, 17.7], [2.18, 4.37, 18.74], [0.0, 6.55, 20.65], [2.17, 4.38, 21.7], [8.72, 4.38, 23.25], [2.17, 6.55, 23.24], [0.0, 6.58, 24.74], [2.4, 4.21, 26.41], [4.36, 2.19, 6.64], [6.54, 0.0, 7.56], [4.35, 8.73, 9.12], [6.54, 2.18, 9.12], [4.36, 2.18, 10.65], [6.55, 0.0, 11.66], [4.37, 2.18, 13.57], [6.55, 0.0, 14.61], [4.37, 0.0, 16.16], [6.55, 2.18, 16.16], [4.37, 2.18, 17.7], [6.55, 0.0, 18.74], [4.37, 2.18, 20.65], [6.56, 8.72, 21.69], [4.37, 8.68, 23.19], [6.56, 2.18, 23.22], [4.32, 2.12, 24.65], [6.3, 0.42, 26.18], [4.36, 6.55, 6.64], [6.54, 4.37, 7.56], [4.35, 4.36, 9.12], [6.54, 6.55, 9.12], [4.36, 6.55, 10.65], [6.55, 4.37, 11.66], [4.37, 6.55, 13.57], [6.55, 4.37, 14.61], [4.37, 4.37, 16.16], [6.55, 6.55, 16.16], [4.37, 6.55, 17.7], [6.55, 4.37, 18.74], [4.37, 6.55, 20.65], [6.56, 4.35, 21.69], [4.37, 4.37, 23.2], [6.57, 6.53, 23.25], [4.37, 6.5, 24.67], [8.06, 4.51, 26.71], [2.52, 6.91, 45.2], [3.39, 5.17, 43.85], [0.77, 6.04, 42.2], [2.52, 6.91, 40.93], [1.64, 4.3, 40.91], [3.39, 5.17, 39.62], [0.77, 6.04, 38.03], [2.52, 6.92, 36.21], [1.65, 4.3, 36.21], [3.39, 5.17, 34.4], [0.77, 6.04, 32.82], [2.52, 6.92, 31.53], [1.65, 4.3, 31.54], [3.38, 5.18, 30.23], [0.95, 5.89, 28.55], [0.67, 1.67, 27.06], [4.27, 3.42, 45.2], [5.13, 1.67, 43.85], [2.52, 2.55, 42.2], [4.26, 3.42, 40.93], [3.39, 0.8, 40.91], [5.13, 1.68, 39.62], [2.52, 2.55, 38.03], [4.26, 3.43, 36.21], [3.39, 0.81, 36.21], [5.14, 1.68, 34.4], [2.52, 2.55, 32.82], [4.26, 3.43, 31.53], [3.39, 0.8, 31.53], [5.13, 1.68, 30.23], [2.41, 2.58, 28.69], [3.61, 1.22, 26.99], [7.76, 5.17, 45.2], [8.63, 3.42, 43.85], [6.01, 4.3, 42.2], [7.75, 5.17, 40.93], [6.88, 2.55, 40.91], [8.63, 3.42, 39.62], [6.01, 4.3, 38.03], [7.76, 5.17, 36.21], [6.88, 2.55, 36.21], [8.63, 3.42, 34.4], [6.01, 4.3, 32.82], [7.76, 5.17, 31.53], [6.88, 2.55, 31.52], [8.64, 3.42, 30.25], [6.05, 4.36, 28.6], [5.33, 3.4, 26.53], [0.77, 1.68, 45.2], [1.64, 8.66, 43.85], [7.76, 0.8, 42.2], [0.77, 1.68, 40.93], [8.62, 7.79, 40.91], [1.64, 8.66, 39.62], [7.75, 0.8, 38.03], [0.77, 1.68, 36.21], [8.63, 7.79, 36.21], [1.64, 8.66, 34.4], [7.75, 0.8, 32.82], [0.77, 1.67, 31.54], [8.63, 7.78, 31.54], [1.64, 8.66, 30.23], [7.69, 0.68, 28.62], [8.32, 7.51, 27.11], [6.01, 8.66, 45.2], [6.88, 6.91, 43.85], [4.26, 7.79, 42.2], [6.01, 8.66, 40.93], [5.13, 6.04, 40.91], [6.88, 6.92, 39.62], [4.26, 7.79, 38.03], [6.01, 8.67, 36.21], [5.14, 6.05, 36.21], [6.88, 6.92, 34.4], [4.26, 7.79, 32.82], [6.01, 8.66, 31.53], [5.14, 6.05, 31.52], [6.89, 6.92, 30.25], [4.26, 7.98, 28.51], [5.28, 6.19, 27.03]], "relaxed_positions_A": [[8.72, 2.19, 6.64], [2.17, 0.0, 7.56], [8.72, 8.73, 9.12], [2.17, 2.18, 9.12], [8.72, 2.18, 10.65], [2.18, 0.0, 11.66], [0.0, 2.18, 13.57], [2.18, 0.0, 14.61], [0.0, 0.0, 16.16], [2.18, 2.18, 16.16], [0.0, 2.18, 17.7], [2.18, 0.0, 18.74], [0.0, 2.18, 20.65], [2.18, 0.02, 21.71], [-0.0, 0.01, 23.3], [2.12, 2.2, 23.24], [8.69, 2.23, 24.74], [2.39, 7.33, 26.61], [8.72, 6.55, 6.64], [2.17, 4.37, 7.56], [8.72, 4.36, 9.12], [2.17, 6.55, 9.12], [8.72, 6.55, 10.65], [2.18, 4.37, 11.66], [0.0, 6.55, 13.57], [2.18, 4.37, 14.61], [0.0, 4.37, 16.16], [2.18, 6.55, 16.16], [0.0, 6.55, 17.7], [2.18, 4.37, 18.74], [0.0, 6.55, 20.65], [2.16, 4.39, 21.7], [8.72, 4.39, 23.27], [2.17, 6.56, 23.26], [-0.0, 6.58, 24.75], [2.4, 4.19, 26.43], [4.36, 2.19, 6.64], [6.54, 0.0, 7.56], [4.35, 8.73, 9.12], [6.54, 2.18, 9.12], [4.36, 2.18, 10.65], [6.55, 0.0, 11.66], [4.37, 2.18, 13.57], [6.55, 0.0, 14.61], [4.37, 0.0, 16.16], [6.55, 2.18, 16.16], [4.37, 2.18, 17.7], [6.55, 0.0, 18.74], [4.37, 2.18, 20.65], [6.56, 8.73, 21.7], [4.37, 8.68, 23.22], [6.55, 2.19, 23.24], [4.31, 2.13, 24.67], [6.3, 0.43, 26.2], [4.36, 6.55, 6.64], [6.54, 4.37, 7.56], [4.35, 4.36, 9.12], [6.54, 6.55, 9.12], [4.36, 6.55, 10.65], [6.55, 4.37, 11.66], [4.37, 6.55, 13.57], [6.55, 4.37, 14.61], [4.37, 4.37, 16.16], [6.55, 6.55, 16.16], [4.37, 6.55, 17.7], [6.55, 4.37, 18.74], [4.37, 6.55, 20.65], [6.55, 4.35, 21.69], [4.36, 4.37, 23.22], [6.56, 6.54, 23.27], [4.37, 6.51, 24.69], [8.06, 4.51, 26.72], [2.53, 6.91, 45.25], [3.4, 5.16, 43.9], [0.78, 6.04, 42.25], [2.53, 6.91, 40.98], [1.65, 4.29, 40.96], [3.4, 5.16, 39.67], [0.78, 6.04, 38.08], [2.53, 6.92, 36.26], [1.66, 4.3, 36.26], [3.4, 5.16, 34.45], [0.78, 6.04, 32.87], [2.53, 6.91, 31.57], [1.66, 4.29, 31.59], [3.39, 5.18, 30.27], [0.95, 5.88, 28.54], [0.71, 1.67, 27.09], [4.28, 3.42, 45.25], [5.14, 1.67, 43.9], [2.53, 2.55, 42.25], [4.27, 3.42, 40.98], [3.4, 0.8, 40.96], [5.15, 1.67, 39.67], [2.53, 2.55, 38.08], [4.28, 3.42, 36.26], [3.4, 0.8, 36.26], [5.15, 1.67, 34.45], [2.53, 2.55, 32.87], [4.27, 3.43, 31.57], [3.4, 0.8, 31.58], [5.14, 1.67, 30.28], [2.43, 2.58, 28.72], [3.62, 1.2, 27.01], [7.77, 5.16, 45.25], [8.64, 3.41, 43.9], [6.02, 4.29, 42.25], [7.77, 5.16, 40.98], [6.89, 2.54, 40.96], [8.64, 3.42, 39.67], [6.02, 4.29, 38.08], [7.77, 5.17, 36.26], [6.9, 2.55, 36.26], [8.64, 3.42, 34.45], [6.02, 4.29, 32.87], [7.77, 5.16, 31.58], [6.89, 2.55, 31.57], [8.66, 3.42, 30.29], [6.07, 4.34, 28.64], [5.32, 3.4, 26.57], [0.79, 1.67, 45.25], [1.65, 8.65, 43.9], [7.77, 0.8, 42.25], [0.78, 1.67, 40.98], [8.64, 7.78, 40.96], [1.65, 8.66, 39.67], [7.77, 0.8, 38.08], [0.78, 1.68, 36.26], [8.64, 7.79, 36.26], [1.66, 8.66, 34.45], [7.77, 0.8, 32.87], [0.78, 1.66, 31.59], [8.64, 7.78, 31.58], [1.65, 8.65, 30.27], [7.7, 0.68, 28.63], [8.33, 7.52, 27.13], [6.03, 8.66, 45.25], [6.89, 6.91, 43.9], [4.28, 7.78, 42.25], [6.02, 8.66, 40.98], [5.14, 6.04, 40.96], [6.89, 6.91, 39.67], [4.27, 7.78, 38.08], [6.02, 8.66, 36.26], [5.15, 6.04, 36.26], [6.89, 6.91, 34.45], [4.27, 7.78, 32.87], [6.02, 8.66, 31.58], [5.15, 6.04, 31.56], [6.9, 6.92, 30.29], [4.27, 7.97, 28.52], [5.29, 6.17, 27.05]], "largest_force_eV_per_A": 0.066}, "notes_on_the_results": {"warnings": ["In the slab of AgLaOS, the elements' potentials have shifted from the bulk's by amounts that differ by 0.46 eV, and their mean places its edges.", "AgLaOS's bare levels, and so the dipole, are those of its partly filled plane, and may be far from a real surface's. So may the line-up, where the crystals hardly bond.", "The joined cell has rearranged, moving an atom of Na in NaMgAs by 1.8 Å and an atom of Ag in AgLaOS by 2.8 Å, and another search could end elsewhere.", "The crystals have begun to react or mix, and the values include that. These atoms have lost at least half of their shortest bonds to their own crystal, and are bonded to the other: 2 Na of NaMgAs (from As to S) and 1 Ag of AgLaOS (from S to As).", "Alone, the slab of AgLaOS has rearranged, moving an atom of S by 2.9 Å. Its bare levels are that slab's, and the work is measured against it.", "The joined cell is the search's own, and wasn't started again from the lower bare film, so it may not be the lowest. A lower one would have a higher work, and could have another line-up and dipole.", "The comparison with measurements had each search's own bare slabs and joined cell, so it doesn't test a work that is found this way."]}, "run_times": ["structure search with the learned potential PET-MAD and D3 (152 atoms): 329 s on 16 vCPUs (AMD EPYC).", "r²SCAN+rVV10 potentials and edges of a bulk crystal in our DFT code, 2 runs (6 to 8 atoms): 4 to 13 s each on 16 vCPUs (AMD EPYC, Intel Xeon).", "HSE06 band edges of a bulk crystal in our DFT code, 2 runs (6 to 8 atoms): 12 to 17 s each on 16 vCPUs (AMD EPYC, Intel Xeon).", "r²SCAN+rVV10 relaxation of a slab in our DFT code, 3 runs (72 to 152 atoms): 57 to 338 s each on 16 vCPUs (Intel Xeon).", "r²SCAN+rVV10 single point of a slab in our DFT code, 3 runs (72 to 152 atoms): 41 to 556 s each on 16 vCPUs (AMD EPYC, Intel Xeon).", "r²SCAN+rVV10 relaxation of the film that starts from the table's slab in our DFT code (80 atoms): 357 s on 16 vCPUs (Intel Xeon).", "r²SCAN+rVV10 single point of the film that starts from the table's slab in our DFT code (80 atoms): 133 s on 16 vCPUs (Intel Xeon).", "HSE06 band edges of NaMgAs, at listed points and over the zone, in our DFT code (6 atoms): 10 s on 16 vCPUs (AMD EPYC).", "HSE06 band edges of AgLaOS, at listed points and over the zone, in our DFT code (8 atoms): 15 s on 16 vCPUs (Intel Xeon)."]}